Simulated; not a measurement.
{"material": "amorphous La₃₆Si₃₆Mg₂₂Ti₆ oxynitride with 23% N", "family": "silicate, aluminate and oxynitride glasses", "design": {"Al": 0, "Mg": 22, "Sr": 0, "La": 36, "Y": 0, "Sc": 0, "Ta": 0, "Ti": 6, "nitrogen": 23}, "nominal_atomic_percent": {"La": 14.79, "Si": 14.79, "Mg": 9.04, "Ti": 2.46, "O": 45.38, "N": 13.55}, "method": "One small cell of this glass, which a learned potential quenched from the melt. r²SCAN in the DFT code relaxed the atoms without spin, in a cell whose volume the potential had set, and HSE06 was run on the result. A gap lies between a cell's highest filled and lowest empty levels at Γ, so tail and defect states count. The formation energy is from the elements' crystals and O₂ and N₂ molecules, with no correction. The quench is many orders of magnitude faster than any real melt's, and the glass has no hydrogen or pores, so a deposited film may be denser or lighter. This composition may crystallise, unmix or lose nitrogen when it is really melted.", "check_against_measurements": "None of these values has been checked against measurements.", "atoms_in_the_cell": {"La": 12, "Mg": 7, "N": 10, "O": 36, "Si": 11, "Ti": 2}, "shows_crystalline_order": false, "formation_energy_ev_per_atom": -2.818, "r2scan_gap_ev": 2.561, "hse06_gap_ev": 3.587, "relaxation": {"converged": true, "steps": 12, "energy_change_ev": -0.263, "largest_force_left_ev_per_angstrom": 0.049}, "structure_from_the_learned_potential": {"cubic_cell_side_angstrom": 10.284, "positions_angstrom": {"La": [[9.492, 1.203, 3.814], [9.055, 8.635, 6.987], [4.451, 7.733, 7.382], [5.516, 5.313, 0.26], [6.344, 0.244, 5.409], [0.509, 4.906, 5.537], [0.201, 8.369, 2.34], [5.288, 0.493, 9.338], [1.401, 9.812, 9.507], [2.239, 1.509, 5.801], [0.853, 5.868, 9.435], [9.076, 2.231, 7.598]], "Mg": [[2.702, 2.12, 1.89], [8.126, 5.486, 8.038], [6.91, 0.059, 1.904], [4.066, 7.602, 3.752], [3.938, 4.694, 4.277], [7.522, 4.355, 3.483], [3.532, 7.919, 0.823]], "N": [[3.856, 3.823, 2.191], [4.976, 0.923, 1.711], [6.757, 3.654, 1.635], [7.708, 1.574, 10.198], [7.31, 9.275, 10.143], [5.262, 7.235, 1.928], [9.785, 10.142, 1.164], [7.396, 5.15, 6.025], [9.047, 7.188, 8.908], [2.826, 3.943, 5.895]], "O": [[1.227, 9.29, 6.996], [7.152, 1.5, 3.361], [2.486, 6.133, 7.611], [0.862, 2.434, 2.48], [7.776, 6.817, 1.052], [9.924, 4.599, 7.623], [3.192, 5.927, 0.517], [2.654, 1.619, 10.276], [0.311, 7.401, 5.331], [6.396, 6.903, 9.015], [7.016, 7.938, 5.841], [2.92, 9.269, 2.191], [7.462, 4.119, 9.331], [9.486, 4.227, 3.374], [7.286, 6.338, 3.617], [3.675, 1.653, 7.852], [0.933, 9.749, 4.402], [1.265, 7.806, 0.431], [7.637, 8.765, 2.864], [0.168, 2.485, 5.527], [3.318, 1.278, 3.663], [9.401, 3.648, 0.747], [5.072, 6.323, 5.078], [2.751, 6.048, 3.269], [3.689, 8.912, 9.373], [5.667, 3.581, 4.395], [8.579, 0.387, 5.899], [2.675, 3.921, 8.783], [4.916, 9.452, 3.896], [4.838, 4.825, 7.581], [6.653, 2.376, 6.83], [1.131, 1.815, 8.16], [5.489, 9.744, 7.329], [2.976, 8.196, 5.361], [1.191, 4.843, 1.551], [9.407, 0.05, 8.724]], "Si": [[8.628, 0.114, 10.206], [2.814, 5.146, 1.904], [1.436, 8.601, 5.507], [2.527, 2.293, 8.816], [6.713, 6.495, 5.191], [4.017, 0.017, 2.841], [3.201, 4.677, 7.36], [7.672, 7.636, 9.828], [7.829, 3.191, 0.358], [0.063, 3.765, 2.071], [6.863, 7.419, 2.344]], "Ti": [[5.986, 3.928, 6.269], [5.489, 2.62, 2.58]]}}, "structure_relaxed_by_dft": {"cubic_cell_side_angstrom": 10.284, "positions_angstrom": {"La": [[9.478, 1.165, 3.772], [9.036, 8.661, 6.912], [4.514, 7.747, 7.424], [5.519, 5.33, 0.268], [6.248, 0.449, 5.473], [0.532, 4.889, 5.546], [0.065, 8.326, 2.269], [5.305, 0.481, 9.39], [1.34, 9.821, 9.499], [2.205, 1.476, 5.857], [0.812, 5.859, 9.423], [9.053, 2.203, 7.612]], "Mg": [[2.704, 2.124, 1.894], [8.113, 5.504, 8.039], [6.715, 10.11, 2.111], [4.089, 7.645, 3.705], [3.948, 4.707, 4.275], [7.511, 4.298, 3.489], [3.528, 7.914, 0.822]], "N": [[3.854, 3.834, 2.209], [4.938, 0.969, 1.707], [6.766, 3.614, 1.605], [7.803, 1.632, 10.046], [7.308, 9.282, 10.265], [5.327, 7.244, 1.927], [9.841, 10.157, 1.099], [7.362, 5.166, 6.059], [9.016, 7.216, 8.859], [2.84, 3.961, 5.904]], "O": [[1.233, 9.373, 6.946], [7.147, 1.43, 3.345], [2.451, 6.139, 7.617], [0.85, 2.434, 2.438], [7.826, 6.761, 1.022], [9.907, 4.602, 7.615], [3.203, 5.941, 0.537], [2.653, 1.621, 10.276], [0.396, 7.346, 5.443], [6.37, 6.958, 9.043], [6.988, 7.917, 5.83], [3.012, 9.181, 2.257], [7.453, 4.19, 9.346], [9.456, 4.185, 3.351], [7.298, 6.264, 3.623], [3.665, 1.642, 7.853], [0.81, 9.677, 4.372], [1.277, 7.807, 0.399], [7.801, 8.647, 2.844], [0.157, 2.468, 5.52], [3.289, 1.194, 3.709], [9.411, 3.69, 0.717], [5.062, 6.291, 5.045], [2.779, 6.069, 3.276], [3.737, 8.897, 9.388], [5.685, 3.531, 4.403], [8.483, 0.459, 5.887], [2.659, 3.917, 8.79], [5.137, 9.501, 3.752], [4.819, 4.878, 7.628], [6.62, 2.479, 6.895], [1.118, 1.839, 8.17], [5.578, 9.739, 7.384], [3.024, 8.329, 5.323], [1.179, 4.881, 1.592], [9.361, 10.282, 8.692]], "Si": [[8.609, 0.132, 10.201], [2.818, 5.167, 1.918], [1.45, 8.612, 5.496], [2.528, 2.289, 8.818], [6.69, 6.486, 5.176], [4.037, 0.009, 2.849], [3.195, 4.696, 7.383], [7.675, 7.658, 9.829], [7.85, 3.207, 0.305], [0.056, 3.769, 2.052], [6.942, 7.343, 2.337]], "Ti": [[5.945, 3.979, 6.275], [5.505, 2.61, 2.551]]}}, "run_times": ["a learned potential's quench at 7 K/ps in LAMMPS, 4 melts to a run, 4 runs (397 to 402 atoms): 3,661 to 4,724 s each on 4 vCPUs (AMD EPYC).", "a learned potential's quench of 6 small cells in LAMMPS (78 atoms): 261 s on 4 vCPUs (AMD EPYC).", "r²SCAN relaxation, 6 runs (78 atoms): 29 to 159 s each on 16 vCPUs (AMD EPYC, Intel Xeon).", "r²SCAN single point, 6 runs (78 atoms): 6 to 18 s each on 16 vCPUs (AMD EPYC, Intel Xeon).", "HSE06 single point, 6 runs (78 atoms): 14 to 42 s each on 16 vCPUs (AMD EPYC, Intel Xeon)."]}